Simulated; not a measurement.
{"formula": "SiTe2", "space_group": "P2_1/c", "property": "phonon spectrum", "method": {"name": "harmonic phonons by finite displacements in r²SCAN+rVV10", "program": "The DFT code for the forces and phonopy 4.13 for the interpolation, with our own scripts for the force constants and sums", "known_error": "In our tests of r²SCAN on insulators without moments, the highest optical frequency at Γ, without any longitudinal shift, was typically 1.3% from the measured one (91 crystals) and the entropy at 298 K 1.2% (62), with nine in ten within about 6 and 4%, but one soft polar mode was 30% too low."}, "notes": ["The force constants are from frozen waves at 8 distinct wavevectors, on a superlattice that is at least 13 Å across.", "The LO–TO splitting is from Born charges and ε∞ found by perturbation theory with r²SCAN.", "The optical frequencies at Γ are without the shift of the longitudinal modes.", "The sums over the modes are given whether or not the crystal survives to each temperature, and leave out anharmonicity and thermal expansion.", "An instability between the calculated wavevectors could be missed, as could a weak one to a uniform strain.", "The Debye temperature is that of a Debye spectrum with the same mean frequency, and can lie far from the usual one, which rests on the sound waves.", "The dispersion's lines are in the reciprocal axes of the conventional cell, and run from Γ up to the wave that doubles the primitive cell. A point with * is interpolated, which is least sure for the lowest branches, and can make a real mode imaginary. At ζ = 0 the longitudinal modes have their shift for that direction.", "Wavevectors q are in the reciprocal axes of the conventional cell.", "The values leave out spin–orbit coupling.", "The remaining notes are on the crystal's structure and ground state.", "Without spin–orbit coupling, a narrow gap in r²SCAN+rVV10 of a compound of Sb, Te, Hg or Tl can be too wide as well as too narrow.", "With spin–orbit coupling a gap in r²SCAN+rVV10 is usually too narrow, so it needn't be nearer the real one than the gap without."], "values": {"has_imaginary_modes": false, "highest_frequency_cm-1": 414, "optical_frequencies_at_gamma_cm-1": [42, 46, 46, 47, 54, 56, 63, 65, 66, 76, 76, 89, 93, 98, 101, 114, 119, 136, 145, 154, 157, 296, 308, 317, 330, 331, 350, 363, 373, 382, 387, 392, 398], "highest_longitudinal_frequency_at_gamma_cm-1": 402, "frequencies_at_zone_boundary_cm-1": {"q = (1/2, 0, 0)": [13, 30, 36, 39, 45, 49, 50, 54, 56, 61, 66, 68, 72, 73, 87, 92, 93, 100, 117, 117, 138, 144, 156, 158, 295, 307, 315, 329, 331, 347, 364, 365, 386, 388, 397, 404], "q = (0, 0, 1/2)": [24, 24, 42, 42, 49, 49, 53, 53, 58, 58, 72, 72, 78, 78, 94, 94, 95, 95, 104, 104, 141, 141, 156, 156, 302, 302, 323, 323, 340, 340, 375, 375, 382, 382, 408, 408], "q = (1/2, 1/2, 0)": [26, 26, 30, 30, 41, 41, 54, 54, 57, 57, 67, 67, 80, 80, 87, 87, 98, 98, 116, 116, 140, 140, 157, 157, 299, 299, 323, 323, 344, 344, 364, 364, 381, 381, 402, 402], "q = (0, 1/2, 0)": [28, 28, 28, 28, 37, 37, 50, 50, 58, 58, 71, 71, 81, 81, 89, 89, 94, 94, 117, 117, 141, 141, 156, 156, 300, 300, 325, 325, 349, 349, 371, 371, 382, 382, 398, 398], "q = (1/2, 1/2, 1/2)": [32, 32, 37, 37, 47, 47, 51, 51, 60, 60, 71, 71, 73, 73, 91, 91, 94, 94, 107, 107, 142, 142, 158, 158, 303, 303, 323, 323, 347, 347, 357, 357, 397, 397, 405, 405], "q = (0, 1/2, 1/2)": [34, 34, 41, 41, 41, 41, 55, 55, 61, 61, 72, 72, 75, 75, 92, 92, 95, 95, 104, 104, 141, 141, 156, 156, 302, 302, 322, 322, 350, 350, 355, 355, 397, 397, 402, 402], "q = (1/2, 0, 1/2)": [36, 36, 44, 44, 49, 49, 53, 53, 55, 55, 70, 70, 76, 76, 91, 91, 94, 94, 104, 104, 143, 143, 158, 158, 303, 303, 323, 323, 339, 339, 372, 372, 384, 384, 414, 414]}, "dispersion_cm-1": {"(ζ, 0, 0)": {"ζ = 0": [0, 0, 0, 42, 46, 46, 47, 54, 56, 63, 65, 66, 76, 77, 89, 93, 98, 101, 114, 119, 136, 145, 154, 157, 296, 308, 317, 330, 331, 350, 364, 373, 382, 387, 398, 399], "ζ = 1/4*": [8, 20, 26, 40, 46, 49, 49, 53, 54, 62, 65, 67, 75, 75, 88, 92, 96, 101, 115, 118, 137, 144, 155, 158, 296, 308, 316, 330, 331, 349, 364, 368, 386, 387, 397, 401], "ζ = 1/2": [13, 30, 36, 39, 45, 49, 50, 54, 56, 61, 66, 68, 72, 73, 87, 92, 93, 100, 117, 117, 138, 144, 156, 158, 295, 307, 315, 329, 331, 347, 364, 365, 386, 388, 397, 404]}, "(0, ζ, 0)": {"ζ = 0": [0, 0, 0, 42, 46, 46, 47, 54, 56, 63, 65, 67, 76, 77, 89, 93, 98, 101, 114, 119, 136, 145, 154, 157, 296, 308, 317, 330, 343, 362, 363, 373, 387, 387, 392, 398], "ζ = 1/4*": [15, 16, 18, 37, 42, 44, 51, 51, 57, 59, 66, 74, 75, 79, 89, 91, 96, 98, 116, 118, 138, 144, 155, 157, 297, 305, 320, 329, 344, 358, 364, 376, 380, 386, 396, 398], "ζ = 1/2": [28, 28, 28, 28, 37, 37, 50, 50, 58, 58, 71, 71, 81, 81, 89, 89, 94, 94, 117, 117, 141, 141, 156, 156, 300, 300, 325, 325, 349, 349, 371, 371, 382, 382, 398, 398]}, "(0, 0, ζ)": {"ζ = 0": [0, 0, 0, 42, 46, 46, 47, 54, 56, 63, 65, 66, 76, 77, 89, 94, 98, 101, 114, 119, 136, 145, 154, 157, 296, 308, 330, 331, 331, 350, 364, 373, 382, 387, 397, 398], "ζ = 1/4*": [10, 22, 36, 39, 47, 48, 52, 54, 57, 62, 65, 69, 74, 80, 87, 93, 96, 101, 105, 116, 138, 143, 155, 157, 298, 306, 324, 327, 336, 347, 371, 372, 380, 389, 400, 404], "ζ = 1/2": [24, 24, 42, 42, 49, 49, 53, 53, 58, 58, 72, 72, 78, 78, 94, 94, 95, 95, 104, 104, 141, 141, 156, 156, 302, 302, 323, 323, 340, 340, 375, 375, 382, 382, 408, 408]}}, "density_of_states": {"bin_width_cm-1": 25, "percent_of_modes": [3, 14, 18, 15, 6, 6, 6, 0, 0, 0, 0, 2, 8, 6, 6, 7, 4]}, "mean_frequency_cm-1": 171, "mean_frequency_by_element_cm-1": {"Si": 322, "Te": 96}, "debye_temperature_of_the_mean_frequency_K": 329, "widest_gap_cm-1": 137, "branch_groups": [{"branches": 20, "range_cm-1": [0, 119], "kinetic_energy_percent": {"Te": 93}}, {"branches": 2, "range_cm-1": [136, 145], "kinetic_energy_percent": {"Te": 99}}, {"branches": 2, "range_cm-1": [154, 158], "kinetic_energy_percent": {"Te": 100}}, {"branches": 2, "range_cm-1": [295, 308], "kinetic_energy_percent": {"Si": 88, "Te": 12}}, {"branches": 10, "range_cm-1": [315, 414], "kinetic_energy_percent": {"Si": 89, "Te": 11}}], "zero_point_energy_meV_per_atom": 31.9, "vibrational_free_energy_meV_per_atom": {"50 K": 30, "100 K": 23, "200 K": -3, "298 K": -39, "600 K": -192, "1000 K": -453}, "vibrational_entropy_J_per_K_mol_atoms": {"50 K": 8.6, "100 K": 17.9, "200 K": 30.9, "298 K": 39.7, "600 K": 56.3, "1000 K": 68.9}, "isochoric_heat_capacity_J_per_K_mol_atoms": {"50 K": 11.0, "100 K": 16.0, "200 K": 21.1, "298 K": 22.9, "600 K": 24.4, "1000 K": 24.7}, "isochoric_specific_heat_at_298_K_J_per_g_K": 0.243, "mean_on_site_force_constant_N_per_m": {"Si": 187, "Te": 110}, "rms_displacement_along_one_axis_at_298_K_Å": {"Si": 0.136, "Te": 0.149}, "rms_displacement_along_one_axis_at_0_K_Å": {"Si": 0.053, "Te": 0.046}, "rms_displacement_by_axis_at_298_K_Å": {"Si": {"a": 0.15, "b": 0.134, "c": 0.126}, "Te": {"a": 0.159, "b": 0.142, "c": 0.148}}}, "structure": {"cell": {"a": 6.697, "b": 9.222, "c": 6.615, "beta": 98.33}, "sites": [["Si", "4e", 0.1218, 0.1346, 0.1179], ["Te", "4e", 0.2521, 0.6063, 0.5048], ["Te", "4e", 0.2538, 0.132, 0.4941]], "relaxed_in": "r²SCAN+rVV10", "starting_structure": "a guess, made by putting other elements into another crystal's structure, and relaxing or resizing it with learned potentials"}, "ground_state": {"method": "r²SCAN+rVV10", "program": "dft", "energy_above_hull_meV_per_atom": 7, "magnetic_order": "none"}, "notes_on_the_results": {"notes": ["The zone's boundary is listed only where a wave doubles the cell. The softest mode there has 90% of its kinetic energy on Te and 10% on Si, and moves the atoms mostly along c.", "The remaining notes are on the crystal's structure and ground state.", "The crystal lies 7 meV per atom above another structure of this formula, one built by analogy with a form of SiS₂, in space group P2_1/c too, whose strongest bonds, judged by their lengths, form a three-dimensional network."]}, "run_times": {"this_property": ["r²SCAN+rVV10 single point (12 atoms, 64 k-points): 26 s on 4 vCPUs (AMD EPYC).", "r²SCAN+rVV10 single point, 81 runs: from 8 s (12 atoms, 64 k-points) to 31 s (24 atoms, 32 k-points) on 16 vCPUs, summing to 27 min.", "r²SCAN DFPT permittivity and Born charges with their ground state (12 atoms, 60 k-points, further k-points of its own for the field's response): 96 s on 16 vCPUs (AMD EPYC).", "phonopy, phonon spectrum and thermal properties from given force constants (12 atoms): 3 s on 4 vCPUs (AMD EPYC).", "phonopy, phonon density of states from given force constants (12 atoms): 1 s on 4 vCPUs (AMD EPYC).", "phonopy, phonon dispersion from given force constants (12 atoms): 2 s on 4 vCPUs (AMD EPYC).", "Together these used 7.6 vCPU-hours."]}}